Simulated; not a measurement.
{"property": "how strain changes a point defect's energies", "host": "zinc-blende InP", "formula": "InP", "defect": "Co on a site of In", "symbol": "Co_In", "method": "Plane-wave PAW DFT, in a supercell of 256 sites with one k-point away from Γ, Gaussian smearing of 0.01 eV and no symmetry, at 0 K and without vibrations, dispersion or spin–orbit coupling. Each charge starts from its own lowest site, structure and spin, which a search of many sites, rebonded shapes and random moves had found in r²SCAN and HSE06, without strain. HSE06 relaxed the atoms to 0.005 eV/Å without strain, and to 0.01 at each strain of the series. DD-r²SCAN and r²SCAN each moved the atoms again, without strain. Each method has its own lattice and elastic constants, and its cutoff's middle is 390 eV in HSE06, 570 eV in DD-r²SCAN and 570 eV in r²SCAN. DD-r²SCAN is a dielectric-dependent global hybrid on r²SCAN, whose 10.3% of exact exchange is the inverse of r²SCAN's optical permittivity. Each relaxed cell was searched for lower electronic states, with an open shell's net spin held. A strained one starts from the unstrained structure and magnetic order, so another form may come lower under strain. Dipoles come from the stress less the perfect supercell's, averaged over the defect's own symmetry. Charged formation energies have Kumagai and Oba's correction, with r²SCAN's static permittivity and its slope in the strain. Their dipoles take the band edge's own slope, in place of the program's estimated offset.", "known_error": "Against measurements, and as a share of their mean size, HSE06 missed the volumes of 12 dopants in Si, Ge, GaAs and diamond by 20% on average, the pressure shifts of 16 levels in Si, Ge, GaAs and InP by 19%, and the traceless dipoles of 6 defects in Si and diamond by 26%, with every clear sign right. Most of those levels' shifts are largely the band's own. No other host was checked, and so no oxide or nitride.", "definitions": "Strain and stress are positive in tension. The conventional cell's a lies along x and its b in the plane of x and y, and tensors are listed as xx, yy, zz, yz, xz and xy. The elastic dipole is minus the formation energy's slope in the strain, with the atoms' chemical potentials fixed. The relaxation volume is that energy's slope in the pressure, where 1 Å³ is 6.24 meV/GPa. It's the crystal's change of volume at a fixed number of sites. An atom's listed neighbours are only its nearest, and may leave out bonds that are over about a tenth longer. A charged defect's values depend on where its electrons go, and have the Fermi level tied to the valence band's top unless they name the conduction band. Where a strain splits either edge, dipoles and slopes take its mean, while the series takes the highest valence state and the lowest conduction one. Under biaxial strain the crystal is a film on the named plane with a free face, and under uniaxial stress a bar along the named direction with free sides, both by linear elasticity.", "notes": [], "host_crystal": {"space_group": "F-43m", "a_b_c_Å": {"HSE06": [5.902, 5.902, 5.902], "DD-r²SCAN": [5.892, 5.892, 5.892], "r²SCAN": [5.907, 5.907, 5.907]}, "volume_per_atom_Å3": {"HSE06": 25.7, "DD-r²SCAN": 25.57, "r²SCAN": 25.76}, "bulk_modulus_GPa": {"HSE06": 69, "DD-r²SCAN": 71, "r²SCAN": 68}, "elastic_constants_in_HSE06_GPa": {"C11": 100, "C12": 54, "C44": 47}, "band_gap_eV": {"HSE06": 1.36, "DD-r²SCAN": 1.53, "r²SCAN": 1.03}, "gap_under_pressure_meV_per_GPa": {"HSE06": 88.5, "DD-r²SCAN": 87.6, "r²SCAN": 85.4}, "dipole_to_add_per_unit_charge_for_the_conduction_band_in_HSE06_eV": [6.1, 6.1, 6.1, 0.0, 0.0, 0.0]}, "states": [{"charge": -1, "net_spin_μB": 3, "structure_in_HSE06": {"point_group_within_0.04_Å": "-43m", "in_words": "One Co has 4 P at 2.39 Å, and lies on a site of In, which in the perfect crystal has 4 neighbours at a mean 2.56 Å. The largest moments, in μB, are 2.55 on Co.", "nearest_atoms_Å": ["Co 0.00 0.00 0.00", "P -1.38 -1.38 -1.38", "P 1.38 1.38 -1.38", "P 1.38 -1.38 1.38", "P -1.38 1.38 1.38"]}, "Bader_charges_and_volumes_in_HSE06": "Co +0.77 e and 15.0 Å³; the perfect host's In +0.99 e and 21.4 Å³; the perfect host's P -0.99 e and 30.0 Å³", "elastic_dipole_eV": {"HSE06": [-6.0, -6.0, -6.0, 0.0, 0.0, 0.0], "DD-r²SCAN": [-6.7, -6.7, -6.7, 0.0, 0.0, 0.0], "r²SCAN": [-7.6, -7.6, -7.6, 0.0, 0.0, 0.0]}, "relaxation_volume_Å3": {"HSE06": -13.9, "DD-r²SCAN": -15.2, "r²SCAN": -17.9}, "relaxation_volume_with_the_Fermi_level_at_the_conduction_band_Å3": {"HSE06": -28.1, "DD-r²SCAN": -29.2, "r²SCAN": -31.6}, "slopes_of_the_formation_energy": {"meV_per_%_of_biaxial_strain": {"(0 0 1)": {"HSE06": 56, "DD-r²SCAN": 61, "r²SCAN": 69}}, "meV_per_%_of_strain_under_uniaxial_stress": {"[1 1 0]": {"HSE06": 28, "DD-r²SCAN": 30, "r²SCAN": 35}}}}], "agreement_of_the_methods": "Each of the defect's volumes and slopes has 3 methods. Of the 4 that aren't close to zero, they agree on every sign, and their range is a median 20% of the largest size.", "series_in_HSE06": {"hydrostatic_pressure": {"volume_change_%": [-1.5, 0.0, 1.5], "pressure_GPa": [1.08, 0.0, -1.0], "band_gap_eV": [1.456, 1.364, 1.272], "charge_-1": {"change_in_formation_energy_meV": [-93, 0, 87], "mean_distance_from_Co_to_its_4_nearest_P_Å": [2.375, 2.392, 2.409]}}, "biaxial_strain_on_(0 0 1)": {"strain_%": [-2.0, -1.0, 0.0, 1.0, 2.0], "stress_GPa": [-2.05, -0.99, 0.0, 0.94, 1.82], "volume_change_per_unit_strain": 0.93, "band_gap_eV": [1.398, 1.384, 1.364, 1.24, 1.119], "rise_of_the_valence_top_beyond_its_mean_slope_meV": [75, 36, 0, 66, 127], "what_spin–orbit_coupling_would_add_to_that_rise_meV": [-3, -2, 0, -21, -28], "charge_-1": {"change_in_formation_energy_meV": [-194, -93, 0, -12, -22], "mean_distance_from_Co_to_its_4_nearest_P_Å": [2.372, 2.381, 2.392, 2.402, 2.414]}}, "uniaxial_stress_along_[1 1 0]": {"strain_%": [-1.0, 0.0, 1.0], "stress_GPa": [-0.97, 0.0, 0.94], "volume_change_per_unit_strain": 0.46, "band_gap_eV": [1.339, 1.364, 1.302], "rise_of_the_valence_top_beyond_its_mean_slope_meV": [51, 0, 32], "what_spin–orbit_coupling_would_add_to_that_rise_meV": [-18, 0, -8], "charge_-1": {"change_in_formation_energy_meV": [-80, 0, -5], "mean_distance_from_Co_to_its_4_nearest_P_Å": [2.387, 2.392, 2.397]}}}, "run_times": ["HSE06 relaxation and search for lower states of the perfect supercell, in the DFT code (256 atoms): 72 s on one H200.", "HSE06 relaxation and search for lower states, in the DFT code (256 atoms): 93 s on one H100.", "HSE06 relaxations and searches for lower states under strain of the perfect supercell, in the DFT code, 3 runs (256 atoms): 112 to 225 s each on one H200.", "HSE06 relaxations and searches for lower states under strain, in the DFT code (256 atoms): 597 s on one H100.", "DD-r²SCAN relaxation and search for lower states of the perfect supercell, in the DFT code (256 atoms): 119 s on one H200.", "DD-r²SCAN relaxation and search for lower states, in the DFT code (256 atoms): 159 s on one H100.", "r²SCAN relaxation and search for lower states of the perfect supercell, in the DFT code (256 atoms): 238 s on 32 vCPUs (AMD EPYC).", "r²SCAN relaxation and search for lower states, in the DFT code (256 atoms): 937 s on 32 vCPUs (AMD EPYC 9755)."]}